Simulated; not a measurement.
{"property": "segregation of a dopant, solute or vacancy to a planar fault", "host": "SiC", "host_structure": "4H", "fault": "single Shockley stacking fault (3,1) on (0 0 0 1)", "guest": "interstitial Li, at a charge of +1", "series": ["Interstitials at the single Shockley stacking fault (3,1) on (0 0 0 1) in 4H-SiC"], "definition": "A segregation energy is that of the cell with the guest at a site, less that with it at the reference, 12.9 Å from the fault's middle. A negative one means that the fault binds the guest. The fault's numbers are Zhdanov's, counted towards the Si face. The cell has a uniform background of opposite charge, and no free carriers. The record is for this charge alone, which needn't be the stable one. The fault is polar: in r²SCAN an electron's potential energy steps by −0.009 eV across it, as the height rises towards the cation face. So a positive guest lies 0.009 eV higher anywhere above the fault, until free carriers screen the step. Its energies are shifted to count from the crystal on the other side, with the repeated cell's own field taken out. Every method takes r²SCAN's step, so they agree more than they otherwise would. ", "method": "r²SCAN in VASP 6.6.1, with plane waves and PAW, in a fixed periodic cell of 288 sites, in which the faults lie 30 Å apart and the guest 10.7 Å from its images. The learned potential PET-MAD, which knows no charge, relaxed 35 starts, in the empty spheres and bonds near the fault and far from it. r²SCAN relaxed every atom from 26 starts, among them the potential's lowest forms, shaken and without symmetry. It took the PAW files C, Si and Li_sv, and our own optimiser moved the atoms. Any Bader charges are critic2's, on VASP's grid, and any moments are within the PAW spheres. The plane waves had a cutoff of 520 eV, with Gaussian smearing of 0.01 eV, and energies are taken to zero width. The k-mesh was 2×2×1, shifted off Γ. Each final structure was run with and without spin, unless it had closed shells and a gap of over 0.4 eV, and the lower state kept. HSE06 and PBEsol repeated the main sites as single points on r²SCAN's structures, at 520 and 520 eV. The structures were scaled by 1.001 for PBEsol, which brings the pure host to that functional's own volume. HSE06 began from r²SCAN's spin, at the one k-point (¼, ¼, ¼) and with a coarser grid for the orbitals, and its energies add r²SCAN's change from those to its own mesh and grid. There is no spin–orbit coupling, and no vibration or temperature. Neighbours are listed out to 2.30 Å, or to 1.22 times the nearest one's distance if that is more. The clean fault's and the perfect crystal's values are from smaller cells, with their own meshes and cutoffs. VASP's warning BRMIX is harmless where it comes from starting a charged cell with neutral atoms' densities.", "known_errors": "No segregation energy has been checked against a measurement. Wider or longer cells moved ten guests' energies by 0.003 eV (3%) on average, and at most by 0.019. A search with about three times the starts, and harder shakes, changed one of 32 cases drawn at random by over 0.01 eV: an interstitial H, by 0.08. None of those guests had a lone pair. Any checks and tests that are quoted were made in another program, our DFT code, on like cells. On 33 cases in semiconductors, the two programs' segregation energies differed on average by 0.005 eV (2%) in r²SCAN and 0.004 (2%) in HSE06, and at most by 0.04 of 1.5 eV.", "segregation_energy_on_the_lowest_site_found_near_the_fault's_middle_eV": {"r2SCAN": 0.015, "HSE06": 0.014, "PBEsol": 0.013}, "agreement": "The methods agree on the sign. They span 0.002, or 14% of their mean size.", "sites": [{"height_ang": 0.3, "segregation_energy_eV": {"r2SCAN": 0.06}, "r2SCAN": {"neighbours_ang": "4 C at 1.891, 3 Si at 2.262, 3 Si at 2.267", "bader_charge_e": 0.8, "gap_on_a_mesh_that_misses_the_band_edges_eV": 2.27}}, {"height_ang": -0.31, "segregation_energy_eV": {"r2SCAN": 1.454}, "r2SCAN": {"neighbours_ang": "4 Si at 2.038, 3 C at 2.155, 3 C at 2.167", "bader_charge_e": 0.8, "gap_on_a_mesh_that_misses_the_band_edges_eV": 2.26}}, {"height_ang": -2.21, "segregation_energy_eV": {"r2SCAN": 0.015, "HSE06": 0.014, "PBEsol": 0.013}, "r2SCAN": {"neighbours_ang": "3 C at 1.889, 1 C at 1.894, 6 Si at 2.263", "bader_charge_e": 0.8, "gap_on_a_mesh_that_misses_the_band_edges_eV": 2.29}}, {"height_ang": 2.67, "segregation_energy_eV": {"r2SCAN": 0.244}, "r2SCAN": {"neighbours_ang": "1 C at 1.940, 2 C at 1.946, 1 Si at 2.193, 2 Si at 2.199, 2 Si at 2.342, 1 Si at 2.348", "bader_charge_e": 0.8, "gap_on_a_mesh_that_misses_the_band_edges_eV": 2.36}}, {"height_ang": -2.83, "segregation_energy_eV": {"r2SCAN": 1.405}, "r2SCAN": {"neighbours_ang": "4 Si at 2.037, 5 C at 2.159, 1 C at 2.163", "bader_charge_e": 0.8, "gap_on_a_mesh_that_misses_the_band_edges_eV": 2.33}}, {"height_ang": -4.88, "segregation_energy_eV": {"r2SCAN": 0.187}, "r2SCAN": {"neighbours_ang": "2 C at 1.942, 1 C at 1.950, 2 Si at 2.195, 1 Si at 2.201, 1 Si at 2.337, 2 Si at 2.343", "bader_charge_e": 0.8, "gap_on_a_mesh_that_misses_the_band_edges_eV": 2.43}}, {"height_ang": -12.28, "segregation_energy_eV": {"r2SCAN": 0.002}, "r2SCAN": {"neighbours_ang": "3 C at 1.889, 1 C at 1.892, 3 Si at 2.261, 3 Si at 2.268", "bader_charge_e": 0.8, "gap_on_a_mesh_that_misses_the_band_edges_eV": 2.63}}, {"height_ang": 12.28, "segregation_energy_eV": {"r2SCAN": 1.396}, "r2SCAN": {"neighbours_ang": "3 Si at 2.036, 1 Si at 2.045, 2 C at 2.151, 1 C at 2.157, 1 C at 2.163, 2 C at 2.168", "bader_charge_e": 0.8, "gap_on_a_mesh_that_misses_the_band_edges_eV": 2.67}}, {"height_ang": 12.9, "role": "the reference", "stands_at_eV": 0.009, "r2SCAN": {"neighbours_ang": "3 C at 1.889, 1 C at 1.892, 5 Si at 2.264, 1 Si at 2.268", "bader_charge_e": 0.8, "gap_on_a_mesh_that_misses_the_band_edges_eV": 2.67}}, {"height_ang": -12.9, "segregation_energy_eV": {"r2SCAN": 1.387}, "r2SCAN": {"neighbours_ang": "2 Si at 2.037, 2 Si at 2.040, 1 C at 2.152, 4 C at 2.159, 1 C at 2.167", "bader_charge_e": 0.8, "gap_on_a_mesh_that_misses_the_band_edges_eV": 2.65}}, {"height_ang": -14.95, "segregation_energy_eV": {"r2SCAN": 0.186}, "r2SCAN": {"neighbours_ang": "2 C at 1.943, 1 C at 1.949, 2 Si at 2.195, 1 Si at 2.200, 1 Si at 2.338, 2 Si at 2.343", "bader_charge_e": 0.8, "gap_on_a_mesh_that_misses_the_band_edges_eV": 2.7}}], "clean_fault_r2SCAN": {"energy_mJ_per_m2": 15.1, "expansion_along_the_normal_ang": 0.001, "volume_for_each_site_ang3": 10.32}, "perfect_crystal_r2SCAN": {"space_group": "P6_3mc (186)", "unstrained_cell_to_which_the_indices_refer": {"a_ang": 3.076, "b_ang": 3.076, "c_ang": 10.071, "alpha": 90.0, "beta": 90.0, "gamma": 120.0}, "bulk_modulus_at_fixed_shape_and_sites_GPa": 228, "unstrained_gap_on_its_own_denser_mesh_eV": 2.61}, "structures_r2SCAN": {"about": "The atoms are those nearest the guest, in Å from it, with z along the fault's normal.", "cell_ang": [[9.228, -5.328, 0.0], [0.0, 10.655, 0.0], [-1.538, -0.888, 30.214]], "at_a_height_of_-2.21_ang": ["Li 0.000 0.000 0.000", "C 0.003 0.002 -1.888", "C -1.540 0.893 0.635", "C 0.003 -1.780 0.635", "C 1.545 0.892 0.634", "Si 0.004 -1.843 -1.310", "Si -1.594 0.924 -1.310", "Si -1.594 -0.921 1.313", "Si 1.600 0.924 -1.310", "Si 1.601 -0.920 1.312", "Si 0.003 1.846 1.312"], "at_the_reference": ["Li 0.000 0.000 0.000", "C -1.539 -0.890 0.633", "C 0.003 0.001 -1.889", "C 0.003 1.782 0.632", "C 1.545 -0.890 0.632", "Si -1.594 -0.921 -1.311", "Si 0.003 1.845 -1.312", "Si 1.600 -0.921 -1.311", "Si -1.594 0.923 1.317", "Si 0.004 -1.843 1.317", "Si 1.600 0.923 1.316"]}, "run_times": ["r²SCAN relaxation of the perfect crystal, in VASP (8 atoms): 614 s on 16 vCPUs (AMD EPYC).", "r²SCAN relaxation of a fault, with single points of it and of the perfect crystal, in VASP, 2 runs (24 to 40 atoms): 473 to 1,213 s each on 32 vCPUs (AMD EPYC).", "a search of a guest's sites and forms on the learned potential PET-MAD (288 atoms): 346 s on 16 vCPUs (AMD EPYC).", "r²SCAN runs of the wide cell without a guest, in VASP, 2 runs (288 atoms): 954 to 6,084 s each on 32 vCPUs (AMD EPYC).", "r²SCAN relaxation and single point of a guest at one site, in VASP, 26 runs (289 atoms): 2,849 to 9,363 s each on 32 vCPUs (AMD EPYC, Intel Xeon).", "HSE06 single points on r²SCAN's structures, in VASP, 2 runs (289 atoms): 2,755 to 3,265 s each on 32 vCPUs (AMD EPYC, Intel Xeon).", "PBEsol search for the perfect crystal's volume, in VASP (8 atoms): 41 s on 16 vCPUs (AMD EPYC).", "PBEsol single points on r²SCAN's structures, in VASP, 2 runs (289 atoms): 408 to 437 s each on 32 vCPUs (AMD EPYC, Intel Xeon)."]}